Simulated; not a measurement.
{"material": "Pnma TlAgTe(101) on I4/mmm OsAl₂(101)", "family": "junctions of semiconductors and insulators", "design": {"substrate": "OsAl2", "film": "TlAgTe", "fit": 1}, "method": "One abrupt interface between two stoichiometric slabs in vacuum, at 0 K, with the film strained to the substrate. Indices are on the axes of each space group's standard setting. Each crystal was relaxed beforehand in r²SCAN+rVV10 in VASP. The learned potential PET-MAD ranked its faces and endings, and with D3 chose the arrangement, and but for magnetic metals and some other magnets set the film's thinning and inner displacements and each slab's far face, which DFT holds as they are. r²SCAN+rVV10 in our DFT code (PAW, 480 eV, dipole correction) relaxed up to 6 Å on each side of the interface, and the same atoms of each slab alone, for up to three pairs of endings. The values are those of the pair with the highest work of separation less the cost of its two cuts, which is the potential's less what the bare slabs gain in DFT. Band edges are those of the unstrained bulk crystals in HSE06, plus any spin–orbit shift from r²SCAN in VASP, lined up by the atoms' potentials in each slab's middle, and followed to the interface along any field there.", "check_against_measurements": {"summary": "The valence offsets were compared with published measurements on 103 pairs, whatever face was measured, and the conduction offsets on 40, many of them derived from measured gaps. They were 0.91 and 0.93 eV off (root mean square). Half of the valence offsets were within 0.38 eV, but 19 missed by over 1 eV, and the worst by 3.9 eV. Sorted afterwards, those with a face that is said to be made neutral by a partly filled plane, or with a warning of a field, did no better than predicting no change, and those with a gap of over 6 eV were about 1.2 eV off. The work and the dipole are unchecked. About a fifth of the library was added after this comparison: most of its magnets, ordered alloys and semimetals, every crystal of over 24 atoms, and those with Pr, Nd or a noble gas.", "properties": {"valence offset": {"bar": "missed, with a mean error in a change of 0.92 eV, against a bar of 0.35 and 1.76 for predicting no change", "least_change_taken_as_resolved": "0.95 eV"}, "conduction offset": {"bar": "missed, with a mean error in a change of 0.70 eV, against a bar of 0.35 and 1.42 for predicting no change", "least_change_taken_as_resolved": "0.95 eV"}}}, "known_limit": "Our DFT code often warns that a k-mesh, which is shifted off Γ, lacks the crystal's symmetry. For 107 bulk crystals with that warning, the HSE06 gaps were within 0.1 eV of VASP's. Its effect on the slabs is untested.", "warnings": ["Spin–orbit coupling may close or invert TlAgTe's gap, which these edges don't allow for, so they may be out by a few tenths of an eV.", "Nothing tests how far the two crystals would react in time, or whether this interface could be grown. Other faces, endings or oxygen contents can give very different values."], "caution": "Some of these results are doubtful; see the notes after them.", "substrate": {"formula": "OsAl2", "space_group": "I4/mmm", "lattice_lengths_A": [3.149, 3.149, 8.285], "face": "(101)", "cells_in_the_ending": 1, "outer_planes_before_relaxing": "Al, Os at 1.0 Å, Al at 2.0 Å, Al at 2.9 Å", "on_the_relaxed_bare_face": "each element's outermost atom lies at a depth of 0.0 Å for Al and 0.9 Å for Os", "hse06_gap_eV": 1.03, "r2scan_rvv10_gap_without_spin_orbit_coupling_eV": 0.5, "spin_orbit_coupling_included": true, "bare_ionisation_energy_eV": 4.56, "bare_electron_affinity_eV": 3.53}, "film": {"formula": "TlAgTe", "space_group": "Pnma", "lattice_lengths_A": [8.725, 4.876, 7.83], "face": "(101)", "cells_in_the_ending": 1, "outer_planes_before_relaxing": "Tl₂Te, Ag at 0.5 Å, AgTe at 1.5 Å, AgTe at 2.4 Å", "on_the_relaxed_bare_face": "each element's outermost atom lies at a depth of 0.0 Å for Tl, 0.2 Å for Te and 1.6 Å for Ag", "note": "The lattice lengths are the unstrained crystal's, and the bare levels the strained film's.", "hse06_gap_eV": 0.88, "r2scan_rvv10_gap_without_spin_orbit_coupling_eV": 0.83, "spin_orbit_coupling_included": true, "bare_ionisation_energy_eV": 4.45, "bare_electron_affinity_eV": 3.57}, "fit": "1 cell of TlAgTe(101) on 4 of OsAl₂(101), with [010] along [1-1-1], in 55.8 Å² and 144 atoms; the film is strained by +2.0% and −4.3% in the plane and +2.0% along its normal", "values": {"valence_offset_eV": -0.68, "conduction_offset_eV": -0.83, "work_of_separation_J_per_m2": 1.52, "shortest_distance_across_A": 2.64, "interface_dipole_eV": -0.79, "alignment": "staggered (type II), with the lower conduction edge in TlAgTe and the higher valence edge in OsAl₂"}, "standard_errors": {"valence_offset_eV": 0.2, "conduction_offset_eV": 0.2, "interface_dipole_eV": 0.2}, "definitions": {"valence_offset_eV": "The film's valence edge less the substrate's.", "conduction_offset_eV": "The film's conduction edge less the substrate's.", "work_of_separation_J_per_m2": "The energy to part the interface into two relaxed slabs, with the film still strained.", "shortest_distance_across_A": "The shortest distance between an atom of the substrate and one of the film.", "interface_dipole_eV": "How far joining raises the film's levels against the substrate's, from where a common vacuum level puts them.", "standard_errors": "Rough allowances for tied endings, a field in a slab, charge in r²SCAN's bands or a semimetal's gap on the k-mesh. They aren't statistical, and leave out the method's own error."}, "search": ["the learned potential PET-MAD, with D3's dispersion, relaxed 32 placings, and has a work of separation of 1.59 J/m² for this one", "OsAl₂ ends, before relaxing and in one cell of its face, in Al, Os at 1.0 Å, Al at 2.0 Å, Al at 2.9 Å", "TlAgTe ends, before relaxing and in one cell of its face, in Tl₂Te, Ag at 0.5 Å, AgTe at 1.5 Å, AgTe at 2.4 Å"], "other_endings": [], "bonding": "shortest distance across 2.64 Å (Ag–Al, the film's atom first); contacts within 1.17 times their covalent radii and 0.7 Å of both atoms' shortest: Ag–Al 5.4 per nm² at 2.64–3.09 Å, Tl–Os 3.6 per nm² at 2.78–2.86 Å, Te–Al 5.4 per nm² at 2.80–3.01 Å, Tl–Al 3.6 per nm² at 2.81–2.91 Å, Te–Os 1.8 per nm² at 2.81 Å, Ag–Os 1.8 per nm² at 2.84 Å", "structure": {"cell_A": [[1.575, 4.432, 0.0], [-11.022, 4.432, 0.0], [0.0, 0.0, 60.48]], "symbols": "Al Os Al Al Os Al Al Os Al Al Os Al Al Os Al Al Os Al Al Os Al Al Os Al Al Os Al Al Os Al Al Os Al Al Os Al Al Os Al Al Os Al Al Os Al Al Os Al Al Os Al Al Os Al Al Os Al Al Os Al Al Os Al Al Os Al Al Os Al Al Os Al Al Os Al Al Os Al Al Os Al Al Os Al Al Os Al Al Os Al Al Os Al Al Os Al Tl Tl Te Ag Ag Te Te Ag Ag Te Tl Tl Tl Tl Te Ag Ag Te Te Ag Ag Te Tl Tl Tl Tl Te Ag Ag Te Te Ag Ag Te Tl Tl Tl Tl Te Ag Ag Te Te Ag Ag Te Tl Tl", "substrate_atoms": 96, "positions_from_the_learned_potential_A": [[-6.3, 5.2, 7.13], [-7.87, 3.48, 8.12], [-7.87, 6.11, 9.05], [-9.45, 4.13, 9.97], [-6.3, 6.75, 11.05], [-7.87, 4.94, 12.01], [-7.87, 7.4, 12.98], [-6.3, 5.59, 13.98], [-7.87, 3.79, 14.98], [-7.87, 6.28, 15.93], [-6.3, 4.48, 16.92], [-6.3, 7.1, 17.92], [-7.87, 5.17, 18.87], [-7.87, 7.79, 19.87], [-6.3, 5.98, 20.86], [-7.87, 4.05, 21.81], [-7.87, 6.67, 22.81], [-6.3, 4.86, 23.81], [-6.3, 7.33, 24.77], [-7.87, 5.52, 25.73], [-7.86, 8.15, 26.79], [-6.34, 6.16, 27.74], [-7.89, 4.33, 28.69], [-7.88, 6.96, 29.77], [-3.15, 5.2, 7.13], [-4.72, 3.48, 8.12], [-4.72, 6.11, 9.05], [-6.3, 4.13, 9.97], [-4.72, 2.32, 11.05], [-4.72, 4.94, 12.01], [-6.3, 2.97, 12.98], [-3.15, 5.59, 13.98], [-4.72, 3.79, 14.98], [-4.72, 6.28, 15.93], [-3.15, 4.48, 16.92], [-4.72, 2.67, 17.92], [-4.72, 5.17, 18.87], [-6.3, 3.36, 19.87], [-3.15, 5.98, 20.86], [-4.72, 4.05, 21.81], [-4.72, 6.67, 22.81], [-3.15, 4.86, 23.81], [-4.73, 2.9, 24.78], [-4.73, 5.51, 25.74], [-6.33, 3.71, 26.8], [-3.17, 6.16, 27.68], [-4.72, 4.34, 28.66], [-6.3, 2.64, 29.6], [-9.45, 5.2, 7.13], [-9.45, 7.91, 8.12], [0.0, 1.68, 9.05], [0.0, 4.13, 9.97], [-9.45, 6.75, 11.05], [0.0, 0.51, 12.01], [0.0, 2.97, 12.98], [-9.45, 5.59, 13.98], [-9.45, 8.22, 14.98], [0.0, 1.85, 15.93], [-9.45, 4.48, 16.92], [-9.45, 7.1, 17.92], [0.0, 0.73, 18.87], [-0.0, 3.36, 19.87], [-9.45, 5.98, 20.86], [-9.45, 8.48, 21.81], [-0.0, 2.24, 22.81], [-9.45, 4.86, 23.81], [-9.45, 7.33, 24.78], [0.0, 1.09, 25.75], [0.0, 3.71, 26.82], [-9.39, 6.17, 27.7], [-9.43, 8.79, 28.69], [0.08, 2.59, 29.56], [-1.57, 0.76, 7.13], [-1.57, 3.48, 8.12], [-3.15, 1.68, 9.05], [-3.15, 4.13, 9.97], [-1.57, 2.32, 11.05], [-1.57, 4.94, 12.01], [-3.15, 2.97, 12.98], [-1.57, 1.16, 13.98], [-1.57, 3.79, 14.98], [-3.15, 1.85, 15.93], [0.0, 4.48, 16.92], [-1.57, 2.67, 17.92], [-1.57, 5.17, 18.87], [-3.15, 3.36, 19.87], [-1.57, 1.55, 20.86], [-1.57, 4.05, 21.81], [-3.15, 2.24, 22.81], [-0.0, 4.86, 23.81], [-1.57, 2.89, 24.78], [-1.57, 5.51, 25.76], [-3.14, 3.7, 26.8], [-1.59, 1.72, 27.75], [-1.6, 4.36, 28.73], [-3.25, 2.51, 29.64], [-2.21, 1.75, 52.87], [-6.73, 6.01, 53.35], [-5.26, 2.96, 52.94], [0.95, 2.83, 51.44], [-3.87, 4.96, 51.53], [-9.54, 4.59, 51.72], [-1.38, 3.97, 50.44], [-7.08, 3.61, 50.75], [-0.6, 1.09, 49.67], [-5.71, 5.62, 49.26], [-4.26, 2.56, 49.11], [-8.81, 6.96, 48.76], [-7.9, 4.01, 47.09], [-1.75, 4.08, 46.97], [-0.26, 1.01, 46.82], [-5.0, 5.41, 46.57], [-9.65, 7.36, 45.53], [-4.7, 2.79, 45.52], [-7.23, 6.26, 44.64], [-2.27, 1.69, 44.64], [-6.92, 3.64, 43.6], [-0.65, 3.61, 43.35], [-10.18, 4.97, 43.19], [-4.02, 5.04, 43.07], [-2.98, 2.03, 41.15], [-7.85, 6.54, 41.03], [-6.36, 3.46, 40.87], [-0.09, 3.43, 40.62], [-4.73, 5.38, 39.59], [0.22, 0.81, 39.58], [-2.31, 4.29, 38.69], [-8.38, 4.14, 38.7], [-2.0, 1.67, 37.66], [-6.76, 6.06, 37.41], [-5.26, 2.99, 37.25], [0.9, 3.06, 37.12], [-9.02, 4.36, 35.24], [-2.85, 4.54, 35.23], [-1.38, 1.58, 34.88], [-6.17, 5.86, 34.7], [0.61, 3.4, 33.84], [-5.74, 3.2, 33.72], [-8.24, 6.4, 32.63], [-3.43, 1.89, 32.69], [-7.7, 3.77, 31.49], [-1.57, 3.72, 31.47], [0.05, 0.43, 31.53], [-4.67, 4.93, 31.45]], "relaxed_positions_A": [[-6.3, 5.2, 7.13], [-7.87, 3.48, 8.12], [-7.87, 6.11, 9.05], [-9.45, 4.13, 9.97], [-6.3, 6.75, 11.05], [-7.87, 4.94, 12.01], [-7.87, 7.4, 12.98], [-6.3, 5.59, 13.98], [-7.87, 3.79, 14.98], [-7.87, 6.28, 15.93], [-6.3, 4.48, 16.92], [-6.3, 7.1, 17.92], [-7.87, 5.17, 18.87], [-7.87, 7.79, 19.87], [-6.3, 5.98, 20.86], [-7.87, 4.05, 21.81], [-7.87, 6.67, 22.81], [-6.3, 4.86, 23.81], [-6.3, 7.36, 24.76], [-7.87, 5.54, 25.74], [-7.86, 8.17, 26.77], [-6.33, 6.18, 27.72], [-7.88, 4.38, 28.69], [-7.88, 6.98, 29.72], [-3.15, 5.2, 7.13], [-4.72, 3.48, 8.12], [-4.72, 6.11, 9.05], [-6.3, 4.13, 9.97], [-4.72, 2.32, 11.05], [-4.72, 4.94, 12.01], [-6.3, 2.97, 12.98], [-3.15, 5.59, 13.98], [-4.72, 3.79, 14.98], [-4.72, 6.28, 15.93], [-3.15, 4.48, 16.92], [-4.72, 2.67, 17.92], [-4.72, 5.17, 18.87], [-6.3, 3.36, 19.87], [-3.15, 5.98, 20.86], [-4.72, 4.05, 21.81], [-4.72, 6.67, 22.81], [-3.15, 4.86, 23.81], [-4.73, 2.93, 24.77], [-4.73, 5.53, 25.75], [-6.32, 3.72, 26.78], [-3.17, 6.18, 27.68], [-4.72, 4.35, 28.66], [-6.32, 2.67, 29.57], [-9.45, 5.2, 7.13], [-9.45, 7.91, 8.12], [0.0, 1.68, 9.05], [0.0, 4.13, 9.97], [-9.45, 6.75, 11.05], [0.0, 0.51, 12.01], [0.0, 2.97, 12.98], [-9.45, 5.59, 13.98], [-9.45, 8.22, 14.98], [0.0, 1.85, 15.93], [-9.45, 4.48, 16.92], [-9.45, 7.1, 17.92], [0.0, 0.73, 18.87], [0.0, 3.36, 19.87], [-9.45, 5.98, 20.86], [-9.45, 8.48, 21.81], [0.0, 2.24, 22.81], [-9.45, 4.86, 23.81], [-9.45, 7.36, 24.77], [0.0, 1.11, 25.76], [0.01, 3.72, 26.81], [-9.38, 6.19, 27.69], [-9.4, 8.83, 28.7], [0.09, 2.63, 29.54], [-1.57, 0.76, 7.13], [-1.57, 3.48, 8.12], [-3.15, 1.68, 9.05], [-3.15, 4.13, 9.97], [-1.57, 2.32, 11.05], [-1.57, 4.94, 12.01], [-3.15, 2.97, 12.98], [-1.57, 1.16, 13.98], [-1.57, 3.79, 14.98], [-3.15, 1.85, 15.93], [0.0, 4.48, 16.92], [-1.57, 2.67, 17.92], [-1.57, 5.17, 18.87], [-3.15, 3.36, 19.87], [-1.57, 1.55, 20.86], [-1.57, 4.05, 21.81], [-3.15, 2.24, 22.81], [0.0, 4.86, 23.81], [-1.56, 2.93, 24.77], [-1.57, 5.54, 25.77], [-3.14, 3.71, 26.78], [-1.58, 1.75, 27.74], [-1.6, 4.38, 28.73], [-3.24, 2.52, 29.63], [-2.25, 1.83, 52.86], [-6.77, 6.09, 53.34], [-5.31, 3.04, 52.94], [0.9, 2.91, 51.44], [-3.92, 5.04, 51.53], [-9.59, 4.67, 51.72], [-1.43, 4.06, 50.43], [-7.12, 3.7, 50.75], [-0.65, 1.17, 49.66], [-5.76, 5.71, 49.25], [-4.3, 2.64, 49.1], [-8.85, 7.05, 48.76], [-7.95, 4.09, 47.09], [-1.79, 4.17, 46.97], [-0.3, 1.09, 46.81], [-5.05, 5.49, 46.56], [-9.69, 7.44, 45.52], [-4.75, 2.87, 45.52], [-7.27, 6.35, 44.63], [-2.32, 1.77, 44.63], [-6.96, 3.73, 43.6], [-0.7, 3.69, 43.34], [-10.23, 5.05, 43.19], [-4.06, 5.12, 43.06], [-3.03, 2.11, 41.15], [-7.9, 6.62, 41.03], [-6.41, 3.55, 40.87], [-0.13, 3.51, 40.62], [-4.78, 5.47, 39.58], [0.17, 0.9, 39.58], [-2.36, 4.37, 38.69], [-8.43, 4.23, 38.69], [-2.05, 1.75, 37.66], [-6.81, 6.15, 37.4], [-5.31, 3.07, 37.24], [0.85, 3.14, 37.12], [-9.08, 4.44, 35.17], [-2.85, 4.6, 35.21], [-1.4, 1.62, 34.9], [-6.15, 5.94, 34.72], [0.6, 3.42, 33.84], [-5.73, 3.3, 33.72], [-8.25, 6.43, 32.66], [-3.47, 1.95, 32.66], [-7.73, 3.84, 31.47], [-1.56, 3.79, 31.48], [0.01, 0.49, 31.51], [-4.75, 4.95, 31.37]], "largest_force_eV_per_A": 0.038}, "notes_on_the_results": {"warnings": ["Alone, the slab of OsAl₂ has states deep in its gap, as a face that isn't fully reconstructed does. Its bare levels, the dipole and the work may therefore be far from a real surface's, and so may the line-up where the crystals hardly bond.", "In r²SCAN's narrower gaps the two crystals' bands overlap, so charge that passes between them may make the offsets too small."]}, "run_times": ["structure search with the learned potential PET-MAD and D3 (144 atoms): 214 s on 16 vCPUs (AMD EPYC).", "r²SCAN+rVV10 potentials and edges of a bulk crystal in our DFT code, 2 runs (3 to 12 atoms): 3 to 13 s each on 16 vCPUs (AMD EPYC).", "HSE06 band edges of a bulk crystal in our DFT code, 2 runs (3 to 12 atoms): 5 to 20 s each on 16 vCPUs (AMD EPYC).", "r²SCAN+rVV10 relaxation of a slab in our DFT code, 3 runs (48 to 144 atoms): 81 to 477 s each on 16 vCPUs (AMD EPYC).", "r²SCAN+rVV10 single point of a slab in our DFT code, 3 runs (48 to 144 atoms): 43 to 210 s each on 16 vCPUs (AMD EPYC)."]}